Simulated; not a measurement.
{"formula": "Zr2Mn2Sn", "space_group": "Cmmm", "property": "magnetic ordering temperature, exchange couplings and magnons", "method": {"name": "r²SCAN linear response, with a classical Monte Carlo", "program": "The DFT code and UppASD 6.0.2"}, "notes": ["These values belong to the calculated collinear order, which may well not be the real one, and another order would have others.", "The spins are turned slightly, with all the electrons free to relax, and the energy is mapped on E = −Σ J e·e over pairs of unit vectors, so a positive J favours parallel spins.", "The model leaves out anisotropy, which can hold a collinear order against a small gain.", "The Curie–Weiss temperature is much rougher than an ordering temperature, and can have the wrong sign where couplings compete.", "A coupling's neighbours are the number of such pairs that an atom of its first site has, on average.", "The values leave out spin–orbit coupling.", "The remaining notes are on the crystal's structure and ground state.", "r²SCAN can give a metal moments that are too large, or that the real one lacks, and can choose the wrong order.", "r²SCAN's large moments on Mn made several metals' volumes over 5% too large in our tests."], "caution": "Some of these results are doubtful; see the notes after them.", "values": {"neel_temperature_K": null, "mean_field_temperature_K": null, "curie_weiss_temperature_K": 590, "model_keeps_the_order": false, "magnon_bandwidth_meV": null, "mean_spins_with_what_they_induce_μB": {"Mn": 3.31}, "chief_couplings": [{"pair": "Mn–Mn", "distance_Å": 2.53, "neighbours": 1, "spins": "parallel", "J_meV": -43.0}, {"pair": "Mn–Mn", "distance_Å": 2.53, "neighbours": 1, "spins": "opposed", "J_meV": -16.6}, {"pair": "Mn–Mn", "distance_Å": 3.24, "neighbours": 2, "spins": "parallel", "J_meV": 32.2}, {"pair": "Mn–Mn", "distance_Å": 4.1, "neighbours": 2, "spins": "opposed", "J_meV": 33.2}, {"pair": "Mn–Mn", "distance_Å": 4.1, "neighbours": 2, "spins": "parallel", "J_meV": 8.0}, {"pair": "Mn–Mn", "distance_Å": 4.29, "neighbours": 2, "spins": "opposed", "J_meV": -16.1}, {"pair": "Mn–Mn", "distance_Å": 5.67, "neighbours": 1, "spins": "parallel", "J_meV": 18.6}, {"pair": "Mn–Mn", "distance_Å": 6.47, "neighbours": 2, "spins": "parallel", "J_meV": 16.9}]}, "structure": {"cell": {"a": 4.288, "b": 14.003, "c": 3.235}, "sites": [["Zr", "4i", 0, 0.1201, 0], ["Mn", "4j", 0, 0.2977, 0.5], ["Sn", "2c", 0.5, 0, 0.5]], "relaxed_in": "r²SCAN", "starting_structure": "a guess, made by putting other elements into a structure that a learned potential had relaxed, and scaling its cell"}, "ground_state": {"method": "r²SCAN", "program": "dft", "energy_above_hull_meV_per_atom": 179, "magnetic_order": "antiferromagnetic"}, "notes_on_the_results": {"notes": ["With all its spins parallel, the crystal lies 32 meV per spin above this order in r²SCAN, which is far more than in the model. So its spins don't follow the model, and none of these values can be relied on.", "In this calculation it is a metal.", "All of one atom's couplings add up to: Mn +58.9 meV. In such a sum each counts as positive where it favours this order. The model fades them out between 12 and 24 Å, and each sum is of the faded ones, though the chief couplings are given whole. Pairs that the crystal's symmetry relates have different couplings in this order, which no Heisenberg model on a rigid lattice would give. One cause may be that the order strains the cell, so that the pairs' lengths differ from those listed by up to 0.10 Å. The couplings are therefore averaged, and then add up to: Mn +149 meV. In the model, parallel spins lie 1.7 meV per spin below this order, with the structure held.", "Cooled in UppASD, the model ends in a spiral or canted state, 2.3 meV per spin below this order. That gain is 3.0% of the cooled state's energy. In that state the Mn–Mn pairs at 4.10 Å that are opposed in this order have a mean cosine of +0.98, and the Mn–Mn pairs at 4.29 Å that are opposed in this order have a mean cosine of +1.00. That is for the averaged couplings. With those that were calculated, a small turn lowers this order's energy markedly, so a canted state or another order may lie lower.", "In a classical Monte Carlo (UppASD) the cooled state orders at 351 K, against 594 K in mean field. Since that state isn't the collinear order that was calculated, neither of its temperatures is given as a value. Couplings from small turns may not hold so far from the calculated order, so they suggest only that turning some spins would lower it.", "The response is on a k-mesh of 486 points, with a smearing of 0.1 eV.", "A metal's distant couplings converge slowly. In our test on 142 metals of up to 16 atoms, by the force theorem, a k-mesh 1.5 times as fine, with the couplings faded out by 36 Å, changed the mean-field temperature by a median 1%. It changed those stiffnesses and magnon speeds that we would give as values by a median 3%, and one in ten by over 14%, and it reversed the order's stability against small turns in 9 of the metals.", "The remaining notes are on the crystal's structure and ground state.", "Another structure of this formula, one built by analogy in space group P4/mbm, lies 69 meV per atom below the crystal.", "In its magnetic order, a distortion strains the crystal by up to 1.3% and shifts atoms by up to 0.06 Å, which is averaged out in the structure that is given."]}, "run_times": {"this_property": ["r²SCAN single point (10 atoms, 84 k-points, spin-polarised, light settings): 11 s on 4 vCPUs (AMD EPYC).", "r²SCAN single point with exchange couplings (10 atoms, 486 k-points, spin-polarised): 28 min on 16 vCPUs (Intel Xeon).", "UppASD, classical Heisenberg Monte Carlo temperature scan with the model's ground state (4 spins and 2,414 couplings per cell, supercells of some thousands of spins): 9.7 min on 4 vCPUs (AMD EPYC).", "Together these used 8.2 vCPU-hours."]}}